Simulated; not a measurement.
{"property": "how strain changes a point defect's energies", "host": "rutile GeO2", "formula": "GeO2", "defect": "Ni on a site of Ge", "symbol": "Ni_Ge", "method": "Plane-wave PAW DFT, in a supercell of 144 sites with one k-point away from Γ, Gaussian smearing of 0.01 eV and no symmetry, at 0 K and without vibrations, dispersion or spin–orbit coupling. Each charge starts from its own lowest site, structure and spin, which a search of many sites, rebonded shapes and random moves had found in r²SCAN and HSE06, without strain. HSE06 relaxed the atoms to 0.005 eV/Å without strain, and to 0.01 at each strain of the series. DD-r²SCAN and r²SCAN each moved the atoms again, without strain. Each method has its own lattice and elastic constants, and its cutoff's middle is 510 eV in HSE06, 570 eV in DD-r²SCAN and 570 eV in r²SCAN. DD-r²SCAN is a dielectric-dependent global hybrid on r²SCAN, whose 24.9% of exact exchange is the inverse of r²SCAN's optical permittivity. G₀W₀ gives only the slope of the host's gap, on r²SCAN's orbitals and lattice and among 4×4×4 k-points, and warned that its gap or screening isn't converged. Each relaxed cell was searched for lower electronic states, with an open shell's net spin held. A strained one starts from the unstrained structure and magnetic order, so another form may come lower under strain. Dipoles come from the stress less the perfect supercell's, averaged over the defect's own symmetry. Charged formation energies have Kumagai and Oba's correction, with r²SCAN's static permittivity and its slope in the strain. Their dipoles take the band edge's own slope, in place of the program's estimated offset.", "known_error": "Against measurements, and as a share of their mean size, HSE06 missed the volumes of 12 dopants in Si, Ge, GaAs and diamond by 20% on average, the pressure shifts of 16 levels in Si, Ge, GaAs and InP by 19%, and the traceless dipoles of 6 defects in Si and diamond by 26%, with every clear sign right. Most of those levels' shifts are largely the band's own. No other host was checked, and so no oxide or nitride.", "definitions": "Strain and stress are positive in tension. The conventional cell's a lies along x and its b in the plane of x and y, and tensors are listed as xx, yy, zz, yz, xz and xy. The elastic dipole is minus the formation energy's slope in the strain, with the atoms' chemical potentials fixed. The relaxation volume is that energy's slope in the pressure, where 1 Å³ is 6.24 meV/GPa. It's the crystal's change of volume at a fixed number of sites. An atom's listed neighbours are only its nearest, and may leave out bonds that are over about a tenth longer. A charged defect's values depend on where its electrons go, and have the Fermi level tied to the valence band's top unless they name the conduction band. Where a strain splits either edge, dipoles and slopes take its mean, while the series takes the highest valence state and the lowest conduction one. Under biaxial strain the crystal is a film on the named plane with a free face, and under uniaxial stress a bar along the named direction with free sides, both by linear elasticity. The values hold only for the printed form and its copies under the host's symmetry. Any form on an unlike site or along an unlike bond wasn't strained, though it can lie close in energy and have slopes of the other sign.", "notes": ["All the methods share a supercell and k-point that needn't have the host's symmetry. Where an unpaired electron has nearly equal orbitals to choose from, that can pick one or turn the dipole."], "host_crystal": {"space_group": "P4_2/mnm", "a_b_c_Å": {"HSE06": [4.408, 4.408, 2.861], "DD-r²SCAN": [4.369, 4.369, 2.844], "r²SCAN": [4.412, 4.412, 2.87]}, "volume_per_atom_Å3": {"HSE06": 9.27, "DD-r²SCAN": 9.05, "r²SCAN": 9.31}, "bulk_modulus_GPa": {"HSE06": 244, "DD-r²SCAN": 274, "r²SCAN": 241}, "elastic_constants_in_HSE06_GPa": {"C11": 330, "C12": 179, "C13": 183, "C33": 603, "C44": 158, "C66": 261}, "band_gap_eV": {"HSE06": 3.85, "DD-r²SCAN": 5.43, "r²SCAN": 2.5}, "gap_under_pressure_meV_per_GPa": {"HSE06": 52.8, "DD-r²SCAN": 52.1, "r²SCAN": 51.4, "G₀W₀": 64.3}, "dipole_to_add_per_unit_charge_for_the_conduction_band_in_HSE06_eV": [11.6, 11.6, 20.1, 0.0, 0.0, 0.0]}, "states": [{"charge": 0, "net_spin_μB": 0, "structure_in_HSE06": {"point_group_within_0.1_Å": "mmm", "in_words": "One Ni has 6 O at 1.86 to 1.87 Å, and lies on a site of Ge, which in the perfect crystal has 6 neighbours at a mean 1.88 Å.", "nearest_atoms_Å": ["Ni 0.00 0.00 0.00", "O -0.84 -0.84 -1.42", "O 0.84 0.84 -1.42", "O -0.84 -0.84 1.42", "O 0.84 0.84 1.42", "O -1.32 1.32 0.00", "O 1.32 -1.32 0.00"]}, "Bader_charges_and_volumes_in_HSE06": "Ni +1.67 e and 6.6 Å³; the perfect host's Ge +2.64 e and 5.9 Å³; the perfect host's O -1.32 e and 11.0 Å³", "elastic_dipole_eV": {"HSE06": [-3.4, -3.4, -3.0, 0.0, 0.0, 1.0], "DD-r²SCAN": [-3.6, -3.6, -3.4, 0.0, 0.0, 1.1], "r²SCAN": [-2.8, -2.8, -2.1, 0.0, 0.0, 0.7]}, "relaxation_volume_Å3": {"HSE06": -2.2, "DD-r²SCAN": -2.1, "r²SCAN": -1.8}, "slopes_of_the_formation_energy": {"meV_per_%_of_biaxial_strain": {"(0 0 1)": {"HSE06": 49, "DD-r²SCAN": 50, "r²SCAN": 42}}, "meV_per_%_of_strain_under_uniaxial_stress": {"[1 0 0]": {"HSE06": 14, "DD-r²SCAN": 13, "r²SCAN": 11}}}}, {"charge": -1, "net_spin_μB": 1, "structure_in_HSE06": {"point_group_within_0.04_Å": "mmm", "in_words": "One Ni has 6 O at 1.88 to 1.99 Å, and lies on a site of Ge, which in the perfect crystal has 6 neighbours at a mean 1.88 Å. The largest moments, in μB, are 0.88 on Ni.", "nearest_atoms_Å": ["Ni 0.00 0.00 0.00", "O -0.85 -0.85 -1.44", "O 0.85 0.85 -1.44", "O -0.85 -0.85 1.44", "O 0.85 0.85 1.44", "O -1.41 1.41 0.00", "O 1.41 -1.41 0.00"]}, "Bader_charges_and_volumes_in_HSE06": "Ni +1.59 e and 7.1 Å³", "elastic_dipole_eV": {"HSE06": [4.3, 4.3, -0.2, 0.0, 0.0, -4.6], "DD-r²SCAN": [4.9, 4.9, -0.2, 0.0, 0.0, -4.8], "r²SCAN": [4.4, 4.4, 0.2, 0.0, 0.0, -4.3]}, "relaxation_volume_Å3": {"HSE06": 2.4, "DD-r²SCAN": 2.4, "r²SCAN": 2.5}, "relaxation_volume_with_the_Fermi_level_at_the_conduction_band_Å3": {"HSE06": -6.0, "DD-r²SCAN": -6.0, "r²SCAN": -5.7}, "slopes_of_the_formation_energy": {"meV_per_%_of_biaxial_strain": {"(0 0 1)": {"HSE06": -88, "DD-r²SCAN": -100, "r²SCAN": -87}}, "meV_per_%_of_strain_under_uniaxial_stress": {"[1 0 0]": {"HSE06": -24, "DD-r²SCAN": -26, "r²SCAN": -23}}}}, {"charge": -2, "net_spin_μB": 2, "structure_in_HSE06": {"point_group_within_0.04_Å": "mmm", "in_words": "One Ni has 6 O at 1.99 to 2.00 Å, and lies on a site of Ge, which in the perfect crystal has 6 neighbours at a mean 1.89 Å. The largest moments, in μB, are 1.71 on Ni.", "nearest_atoms_Å": ["Ni 0.00 0.00 0.00", "O 0.89 -0.89 1.53", "O -0.89 0.89 -1.53", "O -0.89 0.89 1.53", "O 0.89 -0.89 -1.53", "O -1.42 -1.42 0.00", "O 1.42 1.42 0.00"]}, "Bader_charges_and_volumes_in_HSE06": "Ni +1.38 e and 7.9 Å³", "elastic_dipole_eV": {"HSE06": [9.8, 9.8, 11.7, 0.0, 0.0, 3.8], "DD-r²SCAN": [10.9, 10.9, 12.2, 0.0, 0.0, 3.9], "r²SCAN": [9.3, 9.3, 11.0, 0.0, 0.0, 3.6]}, "relaxation_volume_Å3": {"HSE06": 6.6, "DD-r²SCAN": 6.5, "r²SCAN": 6.4}, "relaxation_volume_with_the_Fermi_level_at_the_conduction_band_Å3": {"HSE06": -10.3, "DD-r²SCAN": -10.2, "r²SCAN": -10.1}, "slopes_of_the_formation_energy": {"meV_per_%_of_biaxial_strain": {"(0 0 1)": {"HSE06": -125, "DD-r²SCAN": -142, "r²SCAN": -119}}, "meV_per_%_of_strain_under_uniaxial_stress": {"[1 0 0]": {"HSE06": -34, "DD-r²SCAN": -37, "r²SCAN": -31}}}}], "levels": [{"transition": "(0/-1)", "above_the_valence_band_eV": {"HSE06": 1.19, "DD-r²SCAN": 1.6, "r²SCAN": 0.89}, "growth_of_its_distance_from_the_valence_band_meV_per_GPa": {"HSE06": 29, "DD-r²SCAN": 28, "r²SCAN": 27}, "growth_of_its_distance_from_the_conduction_band_meV_per_GPa": {"HSE06": 24, "DD-r²SCAN": 24, "r²SCAN": 25}}, {"transition": "(-1/-2)", "above_the_valence_band_eV": {"HSE06": 2.25, "DD-r²SCAN": 2.63, "r²SCAN": 1.77}, "growth_of_its_distance_from_the_valence_band_meV_per_GPa": {"HSE06": 26, "DD-r²SCAN": 26, "r²SCAN": 24}, "growth_of_its_distance_from_the_conduction_band_meV_per_GPa": {"HSE06": 27, "DD-r²SCAN": 27, "r²SCAN": 27}}], "agreement_of_the_methods": "Each of the defect's volumes and slopes has 3 methods. Of the 15 that aren't close to zero, they agree on every sign, and their range is a median 8% of the largest size. They agree on the order of the charges' volumes.", "series_in_HSE06": {"hydrostatic_pressure": {"volume_change_%": [-1.5, 0.0, 1.5], "pressure_GPa": [3.84, 0.0, -3.49], "band_gap_eV": [4.052, 3.854, 3.665], "charge_0": {"change_in_formation_energy_meV": [-51, 0, 48], "mean_distance_from_Ni_to_its_6_nearest_O_Å": [1.853, 1.862, 1.871]}, "charge_-1": {"change_in_formation_energy_meV": [55, 0, -56], "mean_distance_from_Ni_to_its_6_nearest_O_Å": [1.907, 1.917, 1.928]}, "charge_-2": {"change_in_formation_energy_meV": [156, 0, -154], "mean_distance_from_Ni_to_its_6_nearest_O_Å": [1.979, 1.99, 2.002]}, "(0/-1)_above_the_valence_band_eV": [1.298, 1.191, 1.087], "(-1/-2)_above_the_valence_band_eV": [2.349, 2.248, 2.15]}, "biaxial_strain_on_(0 0 1)": {"strain_%": [-2.0, -1.0, 0.0, 1.0, 2.0], "stress_GPa": [-8.97, -4.23, 0.0, 3.73, 6.98], "volume_change_per_unit_strain": 1.39, "band_gap_eV": [4.126, 3.977, 3.854, 3.756, 3.685], "rise_of_the_valence_top_beyond_its_mean_slope_meV": [-15, -4, 0, -4, -15], "charge_0": {"change_in_formation_energy_meV": [-102, -50, 0, 49, 96], "mean_distance_from_Ni_to_its_6_nearest_O_Å": [1.848, 1.855, 1.862, 1.869, 1.876]}, "charge_-1": {"change_in_formation_energy_meV": [190, 92, 0, -84, -161], "mean_distance_from_Ni_to_its_6_nearest_O_Å": [1.9, 1.909, 1.917, 1.926, 1.934]}, "charge_-2": {"change_in_formation_energy_meV": [283, 135, 0, -122, -228], "mean_distance_from_Ni_to_its_6_nearest_O_Å": [1.972, 1.981, 1.99, 1.999, 2.008]}, "(0/-1)_above_the_valence_band_eV": [1.483, 1.333, 1.191, 1.058, 0.934], "(-1/-2)_above_the_valence_band_eV": [2.341, 2.292, 2.248, 2.211, 2.181]}, "uniaxial_stress_along_[1 0 0]": {"strain_%": [-1.0, 0.0, 1.0], "stress_GPa": [-2.19, 0.0, 2.19], "volume_change_per_unit_strain": 0.38, "band_gap_eV": [3.891, 3.854, 3.829], "rise_of_the_valence_top_beyond_its_mean_slope_meV": [-7, 0, -6], "charge_0": {"change_in_formation_energy_meV": [-14, 0, 13], "mean_distance_from_Ni_to_its_6_nearest_O_Å": [1.86, 1.862, 1.864]}, "charge_-1": {"change_in_formation_energy_meV": [29, 0, -20], "mean_distance_from_Ni_to_its_6_nearest_O_Å": [1.915, 1.917, 1.92]}, "charge_-2": {"change_in_formation_energy_meV": [47, 0, -25], "mean_distance_from_Ni_to_its_6_nearest_O_Å": [1.988, 1.99, 1.993]}, "(0/-1)_above_the_valence_band_eV": [1.235, 1.191, 1.159], "(-1/-2)_above_the_valence_band_eV": [2.266, 2.248, 2.243]}}, "run_times": ["HSE06 relaxation and search for lower states of the perfect supercell, in the DFT code (144 atoms): 21 s on one H200.", "HSE06 relaxation and search for lower states, in the DFT code, 3 runs (144 atoms): 32 to 59 s each on one H100.", "HSE06 relaxations and searches for lower states under strain of the perfect supercell, in the DFT code, 2 runs (144 atoms): 35 to 42 s each on one H200.", "HSE06 relaxations and searches for lower states under strain of the perfect supercell, in the DFT code (144 atoms): 75 s on one H100.", "HSE06 relaxations and searches for lower states under strain, in the DFT code, 3 runs (144 atoms): 149 to 227 s each on one H100.", "DD-r²SCAN relaxation and search for lower states of the perfect supercell, in the DFT code (144 atoms): 28 s on one H200.", "DD-r²SCAN relaxation and search for lower states, in the DFT code, 3 runs (144 atoms): 37 to 56 s each on one H100.", "r²SCAN relaxation and search for lower states of the perfect supercell, in the DFT code (144 atoms): 155 s on 8 vCPUs (Intel Xeon).", "r²SCAN relaxation and search for lower states, in the DFT code, 3 runs (144 atoms): 244 to 593 s each on 8 vCPUs (AMD EPYC, Intel Xeon)."]}